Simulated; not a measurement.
{"series": "Guests on sites of Ti at the top of the slip by 1/3[-1 2 -1 0] on (1 0 -1 0) in hcp Ti", "what_changes": "the guest", "about": "These values are gathered from the members' own records, and the series may have further members that aren't given here. A pair of members is compared in the methods that have both. The methods disagree on it if two put it in opposite orders, each by more than any stated margin, and it's otherwise too close to tell if one is within that margin. Signs are counted likewise. A percentage is null where the mean size is within the margin. Agreement between methods doesn't show that they're right.", "quantities": [{"quantity": "the segregation energy on the site nearest the fault's middle, in eV"}, {"quantity": "the segregation energy on the next site, 1.9 Å from the fault's middle, in eV"}]}